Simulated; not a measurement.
{"formula": "Fr2Li3Br5", "space_group": "C2/m", "property": "orbital make-up of the electronic states", "method": {"name": "r²SCAN+rVV10, with Löwdin's projections of the states", "program": "our DFT code", "known_error": "In our tests on 61 crystals, our DFT code and VASP agreed within 0.05 eV on a centre and 1 point on a share nine times in ten, but another choice of orbitals often changes a share by 10 to 60% of itself, and typically moves a centre by 0.1 eV, or by 0.3 for an early metal's d and 0.7 for a metal's p."}, "notes": ["Our DFT code projects the states on free atoms' orbitals, made orthogonal by Löwdin's method, and our own script averages over energy, so counts and shares are approximate.", "A shell's centre is the mean energy of the middle 80% of its filled states, over all its element's atoms, and its marks are the means around their 10% and 90% points. Its count includes its share of the bonds, so a formally empty shell has one too.", "Energies are from the valence-band top, and states are counted down to −17 eV. A shell may have gaps between its marks, so its centre is a mean and needn't be a level. Weight in a distant band can pull a mark far out, and the centre too.", "The shares of the highest filled and the lowest empty state are means over any states that are degenerate with them. Those within 0.3 eV can differ, since a flatter band nearby can outweigh that state.", "These states are calculated without spin–orbit coupling, which would split Br 4p.", "The remaining notes are on the crystal's structure and ground state.", "Nearly all the compounds of Fr from which the hull is built are copies of like elements' compounds, so a missing competing phase is likelier than usual.", "The gap of a halide in r²SCAN+rVV10 is typically 25 to 35% too narrow, by our tests.", "With spin–orbit coupling a gap in r²SCAN+rVV10 is usually too narrow, so it needn't be nearer the real one than the gap without."], "caution": "Some of these results are doubtful; see the notes after them.", "values": {"filled_shells": {"Br 4p": {"electrons_per_atom": 5.8, "centre_eV": -0.96, "lower_mark_eV": -1.9, "upper_mark_eV": -0.3}}, "shares_within_0.3_eV_of_the_valence_band_top_percent": {"Br 4p": 97, "the rest": 3}, "shares_within_0.3_eV_of_the_conduction_band_bottom_percent": {"Br 4p": 2, "the rest": 98}, "shares_of_the_highest_filled_state_percent": {"Br 4p": 98, "the rest": 2}, "shares_of_the_lowest_empty_state_percent": {"the rest": 100}}, "structure": {"cell": {"a": 15.972, "b": 4.316, "c": 10.03, "beta": 114.79}, "sites": [["Fr", "4i", 0.189, 0, 0.7256], ["Li", "2a", 0, 0, 0], ["Li", "4i", 0.4539, 0, 0.7077], ["Br", "2d", 0, 0.5, 0.5], ["Br", "4i", 0.1294, 0, 0.3001], ["Br", "4i", 0.4036, 0, 0.0607]], "relaxed_in": "r²SCAN+rVV10", "starting_structure": "a guess, made by putting other elements into another crystal's structure, with its cell estimated from like compounds, by learned potentials and a fit to DFT's volumes"}, "ground_state": {"method": "r²SCAN+rVV10", "program": "our DFT code", "energy_above_hull_meV_per_atom": 12, "magnetic_order": "none"}, "notes_on_the_results": {"notes": ["The rest of the states lies in shells that aren't named, such as most elements' outer s, or in no orbital, as between the atoms. At the conduction-band bottom it is so large that the named shells are a poor description. Most metals' empty p shells aren't projected on, so their neighbours' counts and shares take in part of that weight."]}, "run_times": {"this_property": ["Our DFT code, r²SCAN+rVV10 single point with density of states (10 atoms, 108 k-points, 1,176-point k-mesh for the density of states): 56 s on 16 vCPUs (Intel Xeon)."]}}